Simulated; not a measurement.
{"series": "Adsorption of HfBr4 on Si(100)", "what_changes": "how the surface is ended", "about": "These values are gathered from the members' own records, and the series may have further members that aren't given here. A pair of members is compared in the methods that have both. The methods disagree on it if two put it in opposite orders, each by more than any stated margin, and it's otherwise too close to tell if one is within that margin. Signs are counted likewise. A percentage is null where the mean size is within the margin. Agreement between methods doesn't show that they're right.", "quantities": [{"quantity": "adsorption energy, in eV", "methods_and_checks": ["Plane-wave PAW DFT, with one adsorbate in a periodic slab's cell. A learned potential proposed the poses, r²SCAN+rVV10 relaxed the best, and the other functionals took its lowest structure, which they relaxed again on metals and left as it was elsewhere, so another form may be lower in them. Each value is for the lowest structure found in which the adsorbate stays whole, counted from the clean slab and the free adsorbate, and is negative for binding. A member that reacted in every start, or in effect in its lowest structure, is missing. Reactions weren't searched for and no barrier was calculated, so a member with no remark on a lower product may be only metastable too. Members can also differ in their cell, as each one's coverage shows, and unlike surfaces in their slab's thickness and in how fully they're ended."], "members": [{"member": "Si(100)-(2×1), with one Cl on each dimer atom", "note": "0.8 per nm²; no bond to the surface; the search also met a lower product of a reaction, at -0.43 eV in r²SCAN+rVV10; its class is unchecked against measurements", "r²SCAN+rVV10": -0.37, "rev-vdW-DF2": -0.33, "RPBE-D3": -0.35, "HSE06-D3": -0.53, "ωB97M-V": -0.44}, {"member": "Si(100)-(2×1), with one H on each dimer atom", "note": "0.8 per nm²; Hf partly bonded to the surface's H at 2.37 Å; its class is unchecked against measurements", "r²SCAN+rVV10": -0.46, "rev-vdW-DF2": -0.43, "RPBE-D3": -0.48, "HSE06-D3": -0.77, "ωB97M-V": -0.6}, {"member": "Si(100)-(2×1), with one OH and one H on each dimer, and every OH on the same side of the row", "note": "0.8 per nm²; Hf bonded to the surface's O at 2.24 Å, hydrogen-bonded; counted from a metastable form of the clean slab; its class is unchecked against measurements", "r²SCAN+rVV10": -1.17, "rev-vdW-DF2": -1.02, "RPBE-D3": -0.95, "HSE06-D3": -1.37, "ωB97M-V": -1.35}], "agreement": {"margin": 0.05, "all methods": {"on_each_member's_sign": {"agree": 3, "disagree": 0}, "on_each_pair's_order": {"agree": 3, "disagree": 0}}, "rev-vdW-DF2 against r²SCAN+rVV10": {"on_each_member's_sign": {"agree": 3, "disagree": 0}, "on_each_pair's_order": {"agree": 3, "disagree": 0}, "mean_difference": 0.0733, "mean_absolute_difference_as_percent_of_the_mean_size": 11.0, "mean_absolute_difference_in_changes_between_members_as_percent_of_their_mean_size": 15.0}, "RPBE-D3 against r²SCAN+rVV10": {"on_each_member's_sign": {"agree": 3, "disagree": 0}, "on_each_pair's_order": {"agree": 3, "disagree": 0}, "mean_difference": 0.0733, "mean_absolute_difference_as_percent_of_the_mean_size": 13.0, "mean_absolute_difference_in_changes_between_members_as_percent_of_their_mean_size": 30.0}, "HSE06-D3 against r²SCAN+rVV10": {"on_each_member's_sign": {"agree": 3, "disagree": 0}, "on_each_pair's_order": {"agree": 3, "disagree": 0}, "mean_difference": -0.223, "mean_absolute_difference_as_percent_of_the_mean_size": 33.5, "mean_absolute_difference_in_changes_between_members_as_percent_of_their_mean_size": 18.7}, "ωB97M-V against r²SCAN+rVV10": {"on_each_member's_sign": {"agree": 3, "disagree": 0}, "on_each_pair's_order": {"agree": 3, "disagree": 0}, "mean_difference": -0.13, "mean_absolute_difference_as_percent_of_the_mean_size": 19.5, "mean_absolute_difference_in_changes_between_members_as_percent_of_their_mean_size": 13.8}}}]}